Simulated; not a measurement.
{"material": "I4/mcm Ir₃Si(001) on P6₃/mmc BN(0001)", "family": "metals on semiconductors and insulators", "design": {"substrate": "BN", "film": "Ir3Si", "fit": 1}, "method": "One abrupt interface between two stoichiometric slabs in vacuum, at 0 K, with the film strained to the substrate. Indices are on the axes of each space group's standard setting. Each crystal was relaxed beforehand in r²SCAN+rVV10 in VASP. The learned potential PET-MAD ranked its faces and endings, and with D3 chose the arrangement, and but for magnetic metals and some other magnets set the film's thinning and inner displacements and each slab's far face, which DFT holds as they are. r²SCAN+rVV10 in our DFT code (PAW, 480 eV, dipole correction) relaxed up to 6 Å on each side of the interface, and the same atoms of each slab alone, for up to three pairs of endings. The values are those of the pair with the highest work of separation less the cost of its two cuts, which is the potential's less what the bare slabs gain in DFT. Band edges are those of the unstrained bulk crystals in HSE06, plus any spin–orbit shift from r²SCAN in VASP, lined up by the atoms' potentials in each slab's middle, and followed to the interface along any field there.", "check_against_measurements": {"summary": "The barriers were compared with published measurements on 249 pairs, whatever face was measured and with a pair's two barriers related by its measured gap, and were 0.45 eV off for electrons and 0.53 for holes (root mean square), with the largest misses on wide gaps. Their differences between two substrates under one metal beat predicting none, though for electrons only narrowly without the gaps of over 5 eV, but those between two metals on one substrate didn't: they were 0.44 eV off against 0.38, though 70% of those measured at 0.2 eV or more had the right sign. The works were compared with those of 62 pairs, mostly from liquid drops on ceramics or glass and then raised by 28% (the median by which the solid metals' calculated surface energies exceed their liquids' measured surface tensions), and were 0.76 J/m² too high on average, most of all on nitrides, SiC and diamond, and their differences were worse than predicting none (1.04 against 0.54 J/m²). The dipole is unchecked. Where two metals' barriers were calculated to differ by 0.65 eV or more, the measured difference was typically a third of that, so a ranking of metals is the calculation's, and may not hold in real contacts. The 25 electron barriers that were calculated at 0.6 eV or less, with 1.5 eV or more for holes, were 0.5 eV too low on average. About a fifth of the library was added after this comparison: most of its magnets, ordered alloys and semimetals, every crystal of over 24 atoms, and those with Pr, Nd or a noble gas. Eleven electron barriers with those metals, seven of them Cr's, were then 0.77 eV off, or 0.43 without Cr on BN, which was 2.2 eV too low. Three more were stopped unfinished.", "properties": {"electron barrier": {"bar": "missed, with an error in a change of substrate of 0.63 eV, against a bar of 0.40 and 1.31 for predicting no change", "least_change_taken_as_resolved": "0.65 eV"}, "hole barrier": {"bar": "missed, with an error in a change of substrate of 0.80 eV, against a bar of 0.40 and 1.71 for predicting no change", "least_change_taken_as_resolved": "0.8 eV"}}, "failed": {"a barrier's change between two metals on one substrate": "an error of 0.44 eV, against a bar of 0.40 and 0.38 for predicting no change", "work of separation": "an error in a change of 1.04 J/m², against a bar of 0.45 and 0.54 for predicting no change"}}, "known_limit": "Against measurements of liquid metals on crystals with a gap, this method's works of separation did worse than predicting no change. They are those of ideal, clean faces, and can be many times the measured ones, above all on diamond, SiC and nitrides.", "warnings": ["Nothing tests how far the two crystals would react in time, or whether this interface could be grown. Other faces, endings or oxygen contents can give very different values."], "substrate": {"formula": "BN", "space_group": "P6_3/mmc", "lattice_lengths_A": [2.502, 2.502, 6.471], "face": "(0001)", "cells_in_the_ending": 1, "outer_planes_before_relaxing": "BN, BN at 3.2 Å", "on_the_relaxed_bare_face": "each element's outermost atom lies at a depth of 0.0 Å for B and 0.0 Å for N", "hse06_gap_eV": 5.52, "r2scan_rvv10_gap_without_spin_orbit_coupling_eV": 4.72, "spin_orbit_coupling_included": false, "bare_ionisation_energy_eV": 6.59, "bare_electron_affinity_eV": 1.07}, "film": {"formula": "Ir3Si", "space_group": "I4/mcm", "lattice_lengths_A": [5.228, 5.228, 7.962], "face": "(001)", "cells_in_the_ending": 1, "outer_planes_before_relaxing": "Ir₄, Ir₂Si₂ at 2.0 Å", "on_the_relaxed_bare_face": "each element's outermost atom lies at a depth of 0.0 Å for Ir and 1.9 Å for Si", "note": "The lattice lengths are the unstrained crystal's, and the bare levels the strained film's.", "bare_work_function_eV": 5.35}, "fit": "3 cells of Ir₃Si(001) on 15 of BN(0001), with [110] along [11-20], in 81.3 Å² and 252 atoms; the film is strained by +1.5% and −2.3% in the plane and +0.4% along its normal", "values": {"electron_barrier_eV": 3.24, "hole_barrier_eV": 2.28, "work_of_separation_J_per_m2": 0.61, "shortest_distance_across_A": 3.06, "interface_dipole_eV": 1.04}, "standard_errors": {}, "definitions": {"electron_barrier_eV": "The substrate's conduction edge less the Fermi level.", "hole_barrier_eV": "The Fermi level less the substrate's valence edge.", "work_of_separation_J_per_m2": "The energy to part the interface into two relaxed slabs, with the film still strained.", "shortest_distance_across_A": "The shortest distance between an atom of the substrate and one of the film.", "interface_dipole_eV": "How far joining raises the film's levels against the substrate's, from where a common vacuum level puts them."}, "search": ["the learned potential PET-MAD, with D3's dispersion, relaxed 32 placings of 2 pairs of endings, and has a work of separation of 0.38 J/m² for this one", "BN ends, before relaxing and in one cell of its face, in BN, BN at 3.2 Å", "Ir₃Si ends, before relaxing and in one cell of its face, in Ir₄, Ir₂Si₂ at 2.0 Å"], "other_endings": ["in the same DFT with Ir₃Si ending in Ir₂Si₂, Ir₄ at 2.0 Å, which ranks 0.13 J/m² behind: electron barrier 3.21 eV, hole barrier 2.31 eV, dipole +0.68 eV and work of separation 0.47 J/m², with a bare work function of 4.96 eV for Ir₃Si and Ir–N nearest across (its joined cell's furthest atom, of Ir, moved 0.54 Å)"], "bonding": "shortest distance across 3.06 Å (Ir–N, the film's atom first); contacts within 1.17 times their covalent radii and 0.7 Å of both atoms' shortest: none", "structure": {"cell_A": [[-7.507, 0.0, 0.0], [3.753, -10.835, 0.0], [0.0, 0.0, 43.2]], "symbols": "B N B N B N B N B N B N B N B N B N B N B N B N B N B N B N B N B N B N B N B N B N B N B N B N B N B N B N B N B N B N B N B N B N B N B N B N B N B N B N B N B N B N B N B N B N B N B N B N B N B N B N B N B N B N B N B N B N B N B N B N B N B N B N B N B N B N B N B N B N B N B N B N B N B N B N B N B N B N B N B N B N B N B N B N B N B N B N B N B N B N Ir Ir Si Si Ir Ir Ir Ir Ir Ir Si Si Ir Ir Ir Ir Ir Ir Si Si Ir Ir Ir Ir Ir Ir Si Si Ir Ir Ir Ir Ir Ir Si Si Ir Ir Ir Ir Ir Ir Si Si Ir Ir Ir Ir Ir Ir Si Si Ir Ir Ir Ir Ir Ir Si Si Ir Ir Ir Ir Ir Ir Si Si Ir Ir Ir Ir", "substrate_atoms": 180, "positions_from_the_learned_potential_A": [[-2.49, -7.22, 6.83], [-1.23, -7.95, 6.83], [-1.26, -7.96, 10.15], [-2.51, -7.23, 10.15], [-2.5, -7.22, 13.52], [-1.25, -7.95, 13.52], [-1.25, -7.95, 16.75], [-2.5, -7.22, 16.75], [-2.52, -7.23, 20.1], [-1.27, -7.95, 20.11], [-1.29, -7.96, 23.52], [-2.54, -7.24, 23.46], [-3.74, -5.06, 6.83], [-2.49, -5.78, 6.83], [-2.51, -5.79, 10.15], [-3.76, -5.07, 10.15], [-3.75, -5.06, 13.52], [-2.5, -5.78, 13.52], [-2.5, -5.78, 16.75], [-3.75, -5.06, 16.75], [-3.77, -5.07, 20.08], [-2.52, -5.79, 20.08], [-2.54, -5.8, 23.35], [-3.79, -5.07, 23.29], [-4.99, -2.89, 6.83], [-3.74, -3.61, 6.83], [-3.76, -3.62, 10.15], [-5.01, -2.9, 10.15], [-5.0, -2.89, 13.52], [-3.75, -3.61, 13.52], [-3.75, -3.61, 16.75], [-5.0, -2.89, 16.75], [-5.02, -2.9, 20.08], [-3.77, -3.62, 20.07], [-3.79, -3.62, 23.3], [-5.04, -2.9, 23.28], [-6.24, -0.72, 6.83], [-4.99, -1.44, 6.83], [-5.01, -1.45, 10.15], [-6.27, -0.73, 10.15], [-6.26, -0.72, 13.52], [-5.0, -1.44, 13.52], [-5.0, -1.44, 16.75], [-6.26, -0.72, 16.75], [-6.27, -0.73, 20.11], [-5.02, -1.45, 20.1], [-5.04, -1.46, 23.42], [-6.3, -0.74, 23.53], [0.02, -7.22, 6.83], [1.27, -7.95, 6.83], [1.24, -7.96, 10.15], [-0.01, -7.23, 10.15], [-0.0, -7.22, 13.52], [1.25, -7.95, 13.52], [1.25, -7.95, 16.75], [-0.0, -7.22, 16.75], [-0.02, -7.23, 20.1], [1.23, -7.96, 20.11], [1.2, -7.94, 23.69], [-0.03, -7.24, 23.45], [-1.23, -5.06, 6.83], [0.02, -5.78, 6.83], [-0.01, -5.79, 10.15], [-1.26, -5.07, 10.15], [-1.25, -5.06, 13.52], [-0.0, -5.78, 13.52], [-0.0, -5.78, 16.75], [-1.25, -5.06, 16.75], [-1.27, -5.06, 20.08], [-0.02, -5.79, 20.08], [-0.04, -5.8, 23.35], [-1.29, -5.07, 23.28], [-2.49, -2.89, 6.83], [-1.23, -3.61, 6.83], [-1.26, -3.62, 10.15], [-2.51, -2.9, 10.15], [-2.5, -2.89, 13.52], [-1.25, -3.61, 13.52], [-1.25, -3.61, 16.75], [-2.5, -2.89, 16.75], [-2.52, -2.9, 20.09], [-1.27, -3.62, 20.08], [-1.29, -3.63, 23.35], [-2.54, -2.9, 23.38], [-3.74, -0.72, 6.83], [-2.49, -1.44, 6.83], [-2.51, -1.45, 10.15], [-3.76, -0.73, 10.15], [-3.75, -0.72, 13.52], [-2.5, -1.44, 13.52], [-2.5, -1.44, 16.75], [-3.75, -0.72, 16.75], [-3.77, -0.73, 20.11], [-2.52, -1.45, 20.1], [-2.55, -1.48, 23.62], [-3.79, -0.74, 23.53], [-1.23, -9.39, 6.83], [0.02, -10.11, 6.83], [-0.01, -10.12, 10.15], [-1.26, -9.4, 10.15], [-1.25, -9.39, 13.52], [-0.0, -10.11, 13.52], [-0.0, -10.11, 16.75], [-1.25, -9.39, 16.75], [-1.27, -9.4, 20.12], [-0.02, -10.12, 20.12], [-0.05, -10.14, 23.68], [-1.29, -9.41, 23.52], [-4.99, -7.22, 6.83], [-3.74, -7.95, 6.83], [-3.76, -7.96, 10.15], [2.49, -7.23, 10.15], [2.5, -7.22, 13.52], [-3.75, -7.95, 13.52], [-3.75, -7.95, 16.75], [2.5, -7.22, 16.75], [2.48, -7.23, 20.1], [-3.77, -7.95, 20.11], [-3.78, -7.94, 23.69], [2.46, -7.23, 23.59], [1.27, -5.06, 6.83], [-4.99, -5.78, 6.83], [-5.01, -5.79, 10.15], [1.24, -5.07, 10.15], [1.25, -5.06, 13.52], [-5.0, -5.78, 13.52], [-5.0, -5.78, 16.75], [1.25, -5.06, 16.75], [1.23, -5.07, 20.08], [-5.02, -5.79, 20.08], [-5.04, -5.79, 23.38], [1.22, -5.07, 23.29], [0.02, -2.89, 6.83], [-6.24, -3.61, 6.83], [1.24, -3.62, 10.15], [-0.01, -2.9, 10.15], [-0.0, -2.89, 13.52], [-6.26, -3.61, 13.52], [-6.26, -3.61, 16.75], [-0.0, -2.89, 16.75], [-0.02, -2.9, 20.08], [1.23, -3.62, 20.07], [1.22, -3.63, 23.3], [-0.04, -2.9, 23.38], [-1.23, -0.72, 6.83], [0.02, -1.44, 6.83], [-0.01, -1.45, 10.15], [-1.26, -0.73, 10.15], [-1.25, -0.72, 13.52], [-0.0, -1.44, 13.52], [-0.0, -1.44, 16.75], [-1.25, -0.72, 16.75], [-1.27, -0.73, 20.11], [-0.02, -1.45, 20.1], [-0.03, -1.48, 23.63], [-1.29, -0.78, 23.92], [1.27, -9.39, 6.83], [2.52, -10.11, 6.83], [2.49, -10.12, 10.15], [1.24, -9.4, 10.15], [1.25, -9.39, 13.52], [2.5, -10.11, 13.52], [2.5, -10.11, 16.75], [1.25, -9.39, 16.75], [1.23, -9.4, 20.12], [2.48, -10.12, 20.13], [2.46, -10.14, 24.12], [1.19, -9.39, 23.95], [-3.74, -9.39, 6.83], [-2.49, -10.11, 6.83], [-2.51, -10.12, 10.15], [-3.76, -9.4, 10.15], [-3.75, -9.39, 13.52], [-2.5, -10.11, 13.52], [-2.5, -10.11, 16.75], [-3.75, -9.39, 16.75], [-3.77, -9.4, 20.12], [-2.52, -10.12, 20.12], [-2.52, -10.14, 23.69], [-3.77, -9.39, 23.95], [0.58, -3.93, 36.33], [-3.17, -3.94, 36.33], [-5.05, -5.74, 36.37], [-5.05, -2.13, 36.35], [0.12, -5.74, 34.35], [-6.46, -2.13, 34.35], [-1.3, -3.48, 34.33], [-5.05, -4.38, 34.33], [-3.18, -3.93, 32.36], [0.58, -3.93, 32.36], [-5.05, -2.13, 32.39], [-5.05, -5.74, 32.33], [0.11, -2.12, 30.35], [1.05, -5.75, 30.36], [-5.05, -3.48, 30.37], [-1.3, -4.38, 30.36], [0.59, -3.93, 28.43], [-3.18, -3.93, 28.43], [-5.05, -5.73, 28.45], [-5.05, -2.12, 28.4], [0.07, -5.71, 26.47], [-6.41, -2.11, 26.5], [-1.3, -3.43, 26.57], [-5.05, -4.38, 26.53], [-3.17, -0.32, 36.33], [-6.93, -0.32, 36.33], [-1.29, -2.12, 36.37], [2.46, -9.35, 36.35], [-3.64, -2.12, 34.35], [1.05, -9.35, 34.35], [-1.3, -10.7, 34.33], [-1.3, -0.77, 34.33], [-6.93, -0.32, 32.36], [-3.17, -0.32, 32.36], [2.46, -9.35, 32.39], [-1.3, -2.13, 32.33], [0.12, -9.35, 30.37], [-2.7, -2.11, 30.35], [2.46, -10.68, 30.39], [-5.05, -0.77, 30.32], [-3.06, -0.26, 28.36], [-7.04, -0.25, 28.36], [-1.29, -1.99, 28.4], [2.46, -9.32, 28.27], [-3.7, -2.11, 26.49], [1.06, -9.31, 26.28], [-1.3, -10.65, 26.57], [-1.3, -0.8, 26.27], [-3.17, -7.54, 36.33], [0.58, -7.55, 36.33], [-1.29, -9.35, 36.37], [-1.3, -5.74, 36.35], [-3.64, -9.35, 34.35], [-2.71, -5.74, 34.35], [2.46, -7.09, 34.33], [-1.3, -8.0, 34.33], [0.58, -7.54, 32.36], [-3.17, -7.54, 32.36], [-1.3, -5.74, 32.39], [-1.3, -9.35, 32.33], [-3.64, -5.75, 30.36], [-2.72, -9.35, 30.37], [-1.3, -7.09, 30.34], [2.46, -8.01, 30.36], [-3.21, -7.6, 28.37], [0.61, -7.59, 28.37], [-1.3, -9.29, 28.47], [-1.3, -5.73, 28.38], [-3.66, -9.31, 26.27], [-2.67, -5.71, 26.48], [-5.05, -6.99, 26.47], [-1.3, -8.0, 26.49]], "relaxed_positions_A": [[-2.49, -7.22, 6.83], [-1.23, -7.95, 6.83], [-1.26, -7.96, 10.15], [-2.51, -7.23, 10.15], [-2.5, -7.22, 13.52], [-1.25, -7.95, 13.52], [-1.25, -7.95, 16.75], [-2.5, -7.22, 16.75], [-2.52, -7.22, 20.04], [-1.27, -7.95, 20.04], [-1.28, -7.95, 23.28], [-2.53, -7.23, 23.28], [-3.74, -5.06, 6.83], [-2.49, -5.78, 6.83], [-2.51, -5.79, 10.15], [-3.76, -5.07, 10.15], [-3.75, -5.06, 13.52], [-2.5, -5.78, 13.52], [-2.5, -5.78, 16.75], [-3.75, -5.06, 16.75], [-3.77, -5.06, 20.02], [-2.52, -5.78, 20.02], [-2.53, -5.78, 23.27], [-3.78, -5.06, 23.24], [-4.99, -2.89, 6.83], [-3.74, -3.61, 6.83], [-3.76, -3.62, 10.15], [-5.01, -2.9, 10.15], [-5.0, -2.89, 13.52], [-3.75, -3.61, 13.52], [-3.75, -3.61, 16.75], [-5.0, -2.89, 16.75], [-5.02, -2.89, 20.02], [-3.77, -3.61, 20.02], [-3.78, -3.62, 23.23], [-5.03, -2.9, 23.21], [-6.24, -0.72, 6.83], [-4.99, -1.44, 6.83], [-5.01, -1.45, 10.15], [-6.27, -0.73, 10.15], [-6.26, -0.72, 13.52], [-5.0, -1.44, 13.52], [-5.0, -1.44, 16.75], [-6.26, -0.72, 16.75], [-6.27, -0.72, 20.03], [-5.02, -1.45, 20.03], [-5.03, -1.45, 23.25], [-6.28, -0.73, 23.26], [0.02, -7.22, 6.83], [1.27, -7.95, 6.83], [1.24, -7.96, 10.15], [-0.01, -7.23, 10.15], [0.0, -7.22, 13.52], [1.25, -7.95, 13.52], [1.25, -7.95, 16.75], [0.0, -7.22, 16.75], [-0.02, -7.22, 20.04], [1.23, -7.94, 20.04], [1.22, -7.95, 23.36], [-0.03, -7.23, 23.27], [-1.23, -5.06, 6.83], [0.02, -5.78, 6.83], [-0.01, -5.79, 10.15], [-1.26, -5.07, 10.15], [-1.25, -5.06, 13.52], [0.0, -5.78, 13.52], [0.0, -5.78, 16.75], [-1.25, -5.06, 16.75], [-1.27, -5.06, 20.02], [-0.02, -5.78, 20.02], [-0.03, -5.78, 23.26], [-1.28, -5.06, 23.23], [-2.49, -2.89, 6.83], [-1.23, -3.61, 6.83], [-1.26, -3.62, 10.15], [-2.51, -2.9, 10.15], [-2.5, -2.89, 13.52], [-1.25, -3.61, 13.52], [-1.25, -3.61, 16.75], [-2.5, -2.89, 16.75], [-2.52, -2.89, 20.02], [-1.27, -3.61, 20.02], [-1.28, -3.62, 23.25], [-2.53, -2.9, 23.24], [-3.74, -0.72, 6.83], [-2.49, -1.44, 6.83], [-2.51, -1.45, 10.15], [-3.76, -0.73, 10.15], [-3.75, -0.72, 13.52], [-2.5, -1.44, 13.52], [-2.5, -1.44, 16.75], [-3.75, -0.72, 16.75], [-3.77, -0.72, 20.03], [-2.52, -1.44, 20.03], [-2.53, -1.46, 23.3], [-3.78, -0.73, 23.27], [-1.23, -9.39, 6.83], [0.02, -10.11, 6.83], [-0.01, -10.12, 10.15], [-1.26, -9.4, 10.15], [-1.25, -9.39, 13.52], [0.0, -10.11, 13.52], [0.0, -10.11, 16.75], [-1.25, -9.39, 16.75], [-1.27, -9.39, 20.04], [-0.02, -10.11, 20.04], [-0.03, -10.12, 23.31], [-1.28, -9.4, 23.26], [-4.99, -7.22, 6.83], [-3.74, -7.95, 6.83], [-3.76, -7.96, 10.15], [2.49, -7.23, 10.15], [2.5, -7.22, 13.52], [-3.75, -7.95, 13.52], [-3.75, -7.95, 16.75], [2.5, -7.22, 16.75], [2.49, -7.22, 20.04], [-3.77, -7.95, 20.04], [-3.78, -7.95, 23.36], [2.47, -7.23, 23.38], [1.27, -5.06, 6.83], [-4.99, -5.78, 6.83], [-5.01, -5.79, 10.15], [1.24, -5.07, 10.15], [1.25, -5.06, 13.52], [-5.0, -5.78, 13.52], [-5.0, -5.78, 16.75], [1.25, -5.06, 16.75], [1.23, -5.05, 20.02], [-5.02, -5.78, 20.03], [-5.03, -5.78, 23.3], [1.23, -5.06, 23.24], [0.02, -2.89, 6.83], [-6.24, -3.61, 6.83], [1.24, -3.62, 10.15], [-0.01, -2.9, 10.15], [0.0, -2.89, 13.52], [-6.26, -3.61, 13.52], [-6.26, -3.61, 16.75], [0.0, -2.89, 16.75], [-0.02, -2.89, 20.02], [1.23, -3.61, 20.02], [1.22, -3.62, 23.23], [-0.03, -2.89, 23.23], [-1.23, -0.72, 6.83], [0.02, -1.44, 6.83], [-0.01, -1.45, 10.15], [-1.26, -0.73, 10.15], [-1.25, -0.72, 13.52], [0.0, -1.44, 13.52], [0.0, -1.44, 16.75], [-1.25, -0.72, 16.75], [-1.27, -0.72, 20.04], [-0.01, -1.44, 20.03], [-0.03, -1.45, 23.3], [-1.28, -0.73, 23.37], [1.27, -9.39, 6.83], [2.52, -10.11, 6.83], [2.49, -10.12, 10.15], [1.24, -9.4, 10.15], [1.25, -9.39, 13.52], [2.5, -10.11, 13.52], [2.5, -10.11, 16.75], [1.25, -9.39, 16.75], [1.23, -9.39, 20.05], [2.48, -10.11, 20.05], [2.47, -10.12, 23.41], [1.22, -9.4, 23.39], [-3.74, -9.39, 6.83], [-2.49, -10.11, 6.83], [-2.51, -10.12, 10.15], [-3.76, -9.4, 10.15], [-3.75, -9.39, 13.52], [-2.5, -10.11, 13.52], [-2.5, -10.11, 16.75], [-3.75, -9.39, 16.75], [-3.77, -9.39, 20.05], [-2.52, -10.11, 20.04], [-2.53, -10.12, 23.31], [-3.78, -9.4, 23.39], [0.58, -3.94, 36.37], [-3.17, -3.94, 36.37], [-5.05, -5.75, 36.41], [-5.05, -2.13, 36.39], [0.12, -5.75, 34.39], [-6.46, -2.13, 34.39], [-1.3, -3.49, 34.37], [-5.05, -4.39, 34.37], [-3.18, -3.94, 32.41], [0.58, -3.94, 32.4], [-5.05, -2.14, 32.43], [-5.05, -5.75, 32.37], [0.09, -2.14, 30.4], [1.07, -5.75, 30.4], [-5.05, -3.48, 30.4], [-1.3, -4.41, 30.41], [0.57, -3.94, 28.42], [-3.16, -3.94, 28.42], [-5.06, -5.78, 28.43], [-5.03, -2.14, 28.41], [0.09, -5.77, 26.48], [-6.4, -2.11, 26.5], [-1.26, -3.45, 26.49], [-5.06, -4.43, 26.52], [-3.17, -0.32, 36.37], [-6.93, -0.33, 36.37], [-1.29, -2.13, 36.41], [2.45, -9.36, 36.39], [-3.64, -2.13, 34.39], [1.04, -9.36, 34.39], [-1.3, -10.71, 34.37], [-1.3, -0.78, 34.37], [-6.93, -0.33, 32.41], [-3.17, -0.33, 32.4], [2.46, -9.36, 32.43], [-1.3, -2.14, 32.37], [0.09, -9.37, 30.4], [-2.68, -2.13, 30.4], [2.46, -10.7, 30.4], [-5.06, -0.8, 30.41], [-3.17, -0.33, 28.42], [-6.92, -0.32, 28.42], [-1.3, -2.13, 28.43], [2.48, -9.37, 28.38], [-3.67, -2.15, 26.48], [1.11, -9.34, 26.46], [-1.26, -10.67, 26.5], [-1.31, -0.83, 26.48], [-3.17, -7.55, 36.37], [0.58, -7.56, 36.37], [-1.29, -9.36, 36.41], [-1.3, -5.75, 36.39], [-3.64, -9.36, 34.39], [-2.71, -5.75, 34.39], [2.46, -7.1, 34.37], [-1.3, -8.0, 34.37], [0.58, -7.55, 32.41], [-3.17, -7.55, 32.4], [-1.3, -5.75, 32.43], [-1.3, -9.36, 32.37], [-3.67, -5.76, 30.39], [-2.69, -9.36, 30.41], [-1.3, -7.09, 30.4], [2.45, -8.02, 30.4], [-3.19, -7.57, 28.42], [0.59, -7.56, 28.42], [-1.3, -9.37, 28.45], [-1.28, -5.75, 28.41], [-3.67, -9.38, 26.45], [-2.64, -5.72, 26.49], [-5.0, -7.05, 26.45], [-1.3, -8.04, 26.52]], "largest_force_eV_per_A": 0.117}, "run_times": ["structure search with the learned potential PET-MAD and D3 (252 atoms): 1,393 s on 16 vCPUs (AMD EPYC).", "r²SCAN+rVV10 potentials and edges of a bulk crystal in our DFT code (4 atoms): 3 s on 16 vCPUs (AMD EPYC).", "HSE06 band edges of a bulk crystal in our DFT code (4 atoms): 4 s on 16 vCPUs (AMD EPYC).", "r²SCAN+rVV10 relaxation of a slab in our DFT code, 5 runs (72 to 252 atoms): 67 to 729 s each on 16 vCPUs (AMD EPYC, Intel Xeon).", "r²SCAN+rVV10 single point of a slab in our DFT code, 2 runs (252 atoms): 383 to 657 s each on 60 vCPUs (Intel Xeon).", "r²SCAN+rVV10 single point of a slab in our DFT code, 3 runs (72 to 180 atoms): 168 to 378 s each on 16 vCPUs (Intel Xeon)."]}